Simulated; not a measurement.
{"step": "Si–H → bare Si + H in a nearby bond", "site": "a dangling bond on Si, backed by three C", "place": "0.9 Å into the 4H-SiC from interface 1, the Si face, (0001), of 4H-SiC under Al₂O₃", "stack": "Al₂O₃ on 4H-SiC(0001)", "series": ["H that leaves one passivated site, to end in a nearby bond (at H151, a dangling bond on Si, backed by three C) in a stack of Al₂O₃ on 4H-SiC(0001), by the charge", "the step X–H → bare X + H in a nearby bond (X is the site's own atom), at the dangling bonds in a stack of Al₂O₃ on 4H-SiC(0001)"], "model": "The clean cell has 285 atoms and is 11.1 × 11.1 Å in the plane. It repeats 12 Å of 4H-SiC and 12 Å of amorphous Al₂O₃, with no vacuum. The cell is a periodic stack of 12 Å of 4H-SiC(0001), at its own r²SCAN lattice in the plane, and 12 Å of amorphous Al₂O₃, of about 3.1 g/cm³. The channel's two faces have 13 Si–O, 7 C–Al, 6 C–O, 2 C–H and 2 Si–H bonds. The film has just enough oxygen to close every shell. The learned potentials NEP89 and PET-MAD melted the film and cooled it over about 90 ps, with restraints that kept the faces' chosen bonds, the layers and a small dipole, and kept it from crystallising. It was chosen from several such quenches for a clean gap and a weak field in the channel, in r²SCAN. r²SCAN made and undid 12 defects in it, to let it settle, and relaxed its atoms and its period. A real interface has many local structures, and this is only one model. The disorder of so small a cell leaves a built-in field of about 0.9 V/nm in the film, in HSE06, which shifts its levels with depth.", "method": "Plane-wave PAW DFT, with waves that fade out about a cutoff of 510 eV and end at 561, the one k-point (¼, ¼, ¼) and 0.01 eV of Gaussian smearing. A model of springs sketched routes for this step, with its possible partners and the sides from which they meet. PET-MAD and another learned potential followed those, and proposed 2 routes. The meta-GGA r²SCAN took a single point at each one's top, and relaxed the ends of each, with all atoms free in a fixed lattice.", "no_result": "No barrier could be calculated, as no route that was tried had both two stable ends and a converged band.", "each_route_in_r²SCAN": ["Its end relaxed to the start's bonds, or most of the way.", "Its end relaxed to the start's bonds, or most of the way."], "what_one_route's_ends_relaxed_to_in_r²SCAN": {"start": [{"atom": "H286", "bonds_angstrom": {"Si136": 1.476}}, {"atom": "Si136", "bonds_angstrom": {"H286": 1.476, "C121": 1.878, "C133": 1.881, "C122": 1.881}, "bond_angles_degrees": [106.3, 106.7, 110.2, 110.5, 111.3, 111.6]}, {"atom": "C121", "bonds_angstrom": {"Si136": 1.878, "Si106": 1.884, "Si140": 1.885, "Si150": 1.886}, "bond_angles_degrees": [107.8, 108.3, 109.4, 110.0, 110.4, 110.9]}, {"atom": "Si150", "bonds_angstrom": {"O165": 1.639, "C135": 1.866, "C129": 1.873, "C121": 1.886}, "bond_angles_degrees": [104.9, 107.8, 109.5, 110.0, 111.9, 112.6]}], "end": [{"atom": "H286", "bonds_angstrom": {"Si136": 1.476}}, {"atom": "Si136", "bonds_angstrom": {"H286": 1.476, "C121": 1.878, "C133": 1.88, "C122": 1.881}, "bond_angles_degrees": [106.3, 106.7, 110.2, 110.5, 111.4, 111.6]}, {"atom": "C121", "bonds_angstrom": {"Si136": 1.878, "Si106": 1.884, "Si140": 1.885, "Si150": 1.886}, "bond_angles_degrees": [107.8, 108.3, 109.4, 110.0, 110.4, 110.9]}, {"atom": "Si150", "bonds_angstrom": {"O165": 1.639, "C135": 1.866, "C129": 1.873, "C121": 1.886}, "bond_angles_degrees": [104.9, 107.8, 109.5, 110.0, 112.0, 112.6]}]}, "run_times": ["r²SCAN relaxation (285 atoms): 49 s on 16 vCPUs (AMD EPYC).", "r²SCAN single point with a search for lower states in the DFT code (285 atoms): 80 s on 16 vCPUs (AMD EPYC).", "sketches of the reaction's routes from a model of springs: 4 s on 2 vCPUs (Intel Xeon).", "searches for saddles and their ends with a learned potential, and not DFT (285 atoms): 26 s on one shared H100.", "search of the reaction's routes with the learned potential PET-MAD (285 atoms): 1,387 s on 16 vCPUs (AMD EPYC).", "r²SCAN single point, 2 runs (285 atoms): 65 to 117 s each on 16 vCPUs (AMD EPYC, Intel Xeon).", "r²SCAN relaxation of a reaction's end in the DFT code, 4 runs (285 atoms): 41 to 172 s each on 16 vCPUs (AMD EPYC, Intel Xeon)."]}